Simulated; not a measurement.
{"formula": "RaF4", "space_group": "R-3m", "property": "orbital make-up of the electronic states", "method": {"name": "r²SCAN, with Löwdin's projections of the states", "program": "our DFT code", "known_error": "In our tests on 61 crystals, our DFT code and VASP agreed within 0.05 eV on a centre and 1 point on a share nine times in ten, but another choice of orbitals often changes a share by 10 to 60% of itself, and typically moves a centre by 0.1 eV, or by 0.3 for an early metal's d and 0.7 for a metal's p."}, "notes": ["Our DFT code projects the states on free atoms' orbitals, made orthogonal by Löwdin's method, and our own script averages over energy, so counts and shares are approximate.", "A shell's centre is the mean energy of the middle 80% of its filled states, over all its element's atoms, and its marks are the means around their 10% and 90% points. Its count includes its share of the bonds, so a formally empty shell has one too.", "What a shell has below the lowest energy that is counted, as in the 2s bands of N, O and F, is left out, so its count can be short.", "Energies are from the valence-band top, and states are counted down to −12 eV. A shell may have gaps between its marks, so its centre is a mean and needn't be a level. Weight in a distant band can pull a mark far out, and the centre too.", "The shares of the highest filled and the lowest empty state are means over any states that are degenerate with them. Those within 0.3 eV can differ, since a flatter band nearby can outweigh that state.", "The rest of the states lies in shells that aren't named, such as most elements' outer s, or in no orbital, as between the atoms. Most metals' empty p shells aren't projected on, so their neighbours' counts and shares take in part of that weight.", "The empty d shell of Ra is projected on for the shares, and not for the counts.", "The d shell of Ra is wide enough to take in part of the neighbours' states, so its weight in the filled states can be too high.", "The values leave out spin–orbit coupling.", "The remaining notes are on the crystal's structure and ground state.", "Nearly all the compounds of Ra from which the hull is built are copies of like elements' compounds, so a missing competing phase is likelier than usual.", "The gap of a halide in r²SCAN is typically 25 to 35% too narrow, by our tests."], "values": {"filled_shells": {"F 2p": {"electrons_per_atom": 5.4, "centre_eV": -1.78, "lower_mark_eV": -5.1, "upper_mark_eV": -0.4}}, "shares_within_0.3_eV_of_the_valence_band_top_percent": {"F 2p": 94, "Ra 6d": 1, "the rest": 5}, "shares_within_0.3_eV_of_the_conduction_band_bottom_percent": {"F 2p": 97, "Ra 6d": 1, "the rest": 3}, "shares_of_the_highest_filled_state_percent": {"F 2p": 94, "the rest": 6}, "shares_of_the_lowest_empty_state_percent": {"F 2p": 96, "Ra 6d": 1, "the rest": 4}}, "structure": {"cell": {"a": 4.819, "c": 11.241}, "sites": [["Ra", "3a", 0, 0, 0], ["F", "6c", 0, 0, 0.2455], ["F", "6c", 0, 0, 0.4284]], "relaxed_in": "r²SCAN", "starting_structure": "a guess, made by putting other elements into another crystal's structure, with its cell estimated from like compounds, by learned potentials and a fit to DFT's volumes"}, "ground_state": {"method": "r²SCAN", "program": "our DFT code", "energy_above_hull_meV_per_atom": 0, "magnetic_order": "none"}, "notes_on_the_results": {"notes": ["The remaining notes are on the crystal's structure and ground state.", "The crystal's relaxation began in space group P-1 with 10 atoms in the primitive cell, and ended within 0.03 Å of the higher symmetry of space group R-3m."]}, "run_times": {"this_property": ["Our DFT code, r²SCAN single point with density of states, 2 runs (5 atoms, 7×7×7 k-mesh, 14×14×14 k-mesh for the density of states): 17 to 18 s each on 4 vCPUs (Intel Xeon).", "Of these, the runs added for the analysis of the shells (methods run: r²SCAN) used 68 vCPU-seconds.", "Of these, the runs added for the analysis of the band edges (methods run: r²SCAN) used 72 vCPU-seconds.", "A calculation may also rest on runs that weren't added for it."]}}